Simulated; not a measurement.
{"property": "binding of a point defect to a dislocation", "host": "Ir", "host_structure": "fcc", "dislocation": "1/2⟨110⟩ edge dislocation", "burgers_vector": "1/2⟨110⟩, 2.71 Å long", "line": "⟨112⟩", "glide_plane": "{111}", "defect": "Mg in place of Ir", "series": ["Substitutes for Ir, and its vacancy, at the 1/2⟨110⟩ edge dislocation in Ir, by defect", "Mg in place of Ir at the dislocations of Ir, by dislocation", "Substitutional Mg at the 1/2⟨110⟩ edge dislocation in fcc elements, by host"], "definition": "The defect's energy in the perfect crystal less that at its best place found at the core, each over the same cell without it, so that a positive value means attraction. The defect is defined by the atoms added and removed, and may take any shape.", "cell": "A periodic cell of 744 atoms, 9.4 Å long along the line, has two straight dislocations of opposite sign. Each lies 24 Å from the nearest other, and the cell was strained to cancel its mean normal stresses across the line, which leaves shear stresses of up to 1.7 GPa. Like dislocations repeat every 42 Å on a glide plane, which makes a split or spread core narrower than a lone one. One dislocation takes the defect.", "method": "Plane-wave PAW DFT in our DFT code, at 0 K, with no vibrations or spin–orbit coupling. Every run has a cutoff of 330 eV (the middle of its fade, and below the program's default for many elements), with our DFT code's larger frozen core for Ir, and Gaussian smearing of 0.25 eV. PBEsol relaxed the structures, at its own lattice. The values in r²SCAN and RPBE are single points on those, scaled to each one's own volume. Each supercell's energy follows our DFT code's search for lower electronic states, magnetic ones included. The reference is a perfect supercell of 288 atoms with the same length along the line. Forces are under 0.02 eV/Å, with the atoms over 11 Å across the line from the defect held, on a 1×1×2 k-mesh that is shifted by a quarter step. Half-shifted meshes of 2×2×7 and 3×3×7 in the two cells, run from the same moments with no new search, change PBEsol's binding by -0.04 eV, which is added to each method's value. They also decide between places within 0.08 eV.", "search": "At the core the learned potential PET-MAD made 47 relaxations, from unlike sites and from random leaps. DFT relaxed 5 structures: the lowest of those and some sites picked for their strain or bonding. The perfect crystal was searched likewise, with 1 in DFT.", "known_errors": "This kind of calculation narrowly missed its check against measurements. r²SCAN gave 9 of 13 bindings within a factor of 1.5 (median error 18%), while H in Al, N in Fe, O in Ta and Ag in Al were 36 to 70% too weak. Differences between like cases had 13 of 16 signs right, but a median error of 53%, where 50% was allowed. That covers only the hosts Al, Fe, Ni, Cu, Ag, Ta and W. In a test with embedded-atom potentials, this cell bound a vacancy 16% more strongly in Al and 26% more strongly in Cu than a cell over twice as wide. In 5 DFT repeats, a line at least half as long again changed the binding by 0.015 eV (3%) on average. In 11 random cases, a search twice as wide and from another seed changed none by over 0.03 eV (3%). On nine bindings in Al, Cu, Mo and W, eight of them in smaller cells, r²SCAN in VASP differed by 0.012 eV (2%) on average, and by at most 0.035 eV (9%). On 27 in Al, Nb and Ta it differed by 0.029 eV (4%) on average, and most for Fe, whose moments differed too: by 0.12 eV (14%) in Ta, and by 0.23 eV in Nb, where our DFT code found no binding. In 58 tests of r²SCAN, PBEsol and RPBE on small cells, these settings gave forces within 0.5% of those at 600 eV with the default cores.", "binding_energy_eV": {"PBEsol": 0.77, "r²SCAN": 0.81, "RPBE": 0.75}, "agreement": "All find attraction. They span 0.06 eV, or 8% of their mean size.", "by_place": {"about": "PBEsol's binding at each unlike place that it relaxed, on the relaxations' mesh, plus the finer meshes' change of the best place's binding. So the other rows can be 0.1 eV off.", "columns": ["x from the core's middle (Å)", "y", "the clean site's volume (% over the crystal's)", "nearest atoms", "binding (eV)"], "rows": [[-1.7, 1.3, 6.9, "12 Ir at 2.61–3.08 Å", 0.77], [-3.2, 1.3, 8.3, "13 Ir at 2.63–3.26 Å", 0.77], [-4.1, -0.9, -2.1, "11 Ir at 2.55–2.82 Å", 0.12], [3.7, -3.2, -3.4, "12 Ir at 2.60–2.76 Å", 0.0], [18.2, -0.3, 0.0, "12 Ir at 2.71–2.74 Å", 0.0, "between the dislocations"]]}, "structures_in_PBEsol": {"about": "Of the main states. Atoms are given in Å from the guest, with z along the line, and at the core y normal to {111}. The crystal's nearest neighbours are 2.71 Å apart. A Löwdin charge depends on its basis, and suits only a comparison of the two places.", "clean_core": {"atoms_unlike_the_crystal's_by_common_neighbour_analysis_in_4.69_ang_of_line": {"hcp": 8, "other": 9}}, "at_the_core": {"ang_from_the_core's_middle": 2.2, "side": "away from the extra half-plane (stretched)", "clean_site's_Voronoi_volume_percent_over_the_crystal's": 6.9, "nearest_atoms": "12 Ir at 2.61–3.08 Å", "ang_off_its_site": 0.09, "host_atoms_that_moved_over_0.3_bonds": 0, "Lowdin_charge_e": 1.15, "moment_added_to_the_cell_muB": 0.0, "atoms": ["Mg 0.00 0.00 0.00", "Ir 0.27 -2.26 -1.27", "Ir -1.46 2.17 0.59", "Ir 1.56 2.15 0.62", "Ir -1.38 0.02 2.39", "Ir 0.00 2.12 -1.78", "Ir -1.03 -2.29 1.16", "Ir 1.62 0.02 -2.31", "Ir 1.56 0.00 2.41", "Ir 1.55 -2.23 1.08", "Ir -1.59 0.01 -2.48", "Ir 3.06 0.02 0.02", "Ir -3.07 0.06 -0.19", "Ir -2.28 -2.24 -1.17", "Ir 0.09 2.14 2.96", "Ir 2.82 -2.25 -1.26", "Ir -2.84 2.23 -1.78"]}, "in_the_perfect_crystal": {"nearest_atoms": "12 Ir at 2.72 Å", "ang_off_its_site": 0.0, "host_atoms_that_moved_over_0.3_bonds": 0, "Lowdin_charge_e": 1.16, "moment_added_to_the_cell_muB": 0.0, "atoms": ["Mg 0.00 0.00 0.00", "Ir 1.36 0.00 2.35", "Ir -1.36 0.00 -2.35", "Ir -1.36 0.00 2.36", "Ir 1.36 0.00 -2.36", "Ir 1.36 -2.22 -0.79", "Ir -1.36 2.22 0.78", "Ir 0.00 -2.22 1.57", "Ir 0.00 2.22 -1.57", "Ir 1.36 2.22 0.79", "Ir -1.36 -2.22 -0.79", "Ir 2.72 0.00 0.00", "Ir -2.72 0.00 0.00", "Ir -2.70 -2.20 1.56", "Ir 2.70 -2.20 1.56", "Ir 2.70 2.20 -1.56", "Ir -2.70 2.20 -1.56", "Ir 0.00 -2.20 -3.12", "Ir 0.00 2.20 3.12"]}}, "run_times": ["PBEsol relaxation of the host alone in the dipole's cell, with a search for lower electronic states, in our DFT code (744 atoms): 332 s on one H200.", "a search of a defect's sites and shapes, with the learned potential PET-MAD, 2 runs (288 to 744 atoms): 130 to 260 s each on 16 vCPUs (AMD EPYC).", "PBEsol relaxation of the defect in the dipole's cell, with a search for lower electronic states, in our DFT code, 4 runs (744 atoms): 314 to 346 s each on one H200.", "PBEsol relaxation of the defect in the dipole's cell, with a search for lower electronic states, in our DFT code (744 atoms): 341 s on one H100.", "PBEsol single point of the host alone in the dipole's cell, on a finer mesh, in our DFT code (744 atoms): 432 s on one H100.", "PBEsol single point of the defect in the dipole's cell, on a finer mesh, in our DFT code (744 atoms): 304 s on one H100.", "PBEsol single point of the defect in the dipole's cell, on a finer mesh, in our DFT code (744 atoms): 272 s on one H200.", "r²SCAN single point of the defect in the dipole's cell, with a search for lower electronic states, in our DFT code (744 atoms): 429 s on one H200.", "r²SCAN single point of the host alone in the dipole's cell, with a search for lower electronic states, in our DFT code (744 atoms): 437 s on one H100.", "RPBE single point of the defect in the dipole's cell, with a search for lower electronic states, in our DFT code (744 atoms): 290 s on one H100.", "RPBE single point of the host alone in the dipole's cell, with a search for lower electronic states, in our DFT code (744 atoms): 259 s on one H100.", "PBEsol relaxation of the host alone in the perfect supercell, with a search for lower electronic states, in our DFT code (288 atoms): 1,248 s on 16 vCPUs (AMD EPYC).", "PBEsol relaxation of the defect in the perfect supercell, with a search for lower electronic states, in our DFT code (288 atoms): 2,009 s on 16 vCPUs (AMD EPYC).", "PBEsol single point of the host alone in the perfect supercell, on a finer mesh, in our DFT code (288 atoms): 49 s on one H200.", "PBEsol single point of the defect in the perfect supercell, on a finer mesh, in our DFT code (288 atoms): 49 s on one H100.", "r²SCAN single point of the defect in the perfect supercell, with a search for lower electronic states, in our DFT code (288 atoms): 2,860 s on 16 vCPUs (AMD EPYC).", "r²SCAN single point of the host alone in the perfect supercell, with a search for lower electronic states, in our DFT code (288 atoms): 2,017 s on 16 vCPUs (AMD EPYC).", "RPBE single point of the defect in the perfect supercell, with a search for lower electronic states, in our DFT code (288 atoms): 1,406 s on 16 vCPUs (AMD EPYC).", "RPBE single point of the host alone in the perfect supercell, with a search for lower electronic states, in our DFT code (288 atoms): 1,355 s on 16 vCPUs (AMD EPYC)."]}